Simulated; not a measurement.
{"subject": "Segregation of S to the Σ5 (310)[001] symmetric tilt boundary of Ag (fcc)", "series": ["Guests at the Σ5 (310)[001] symmetric tilt boundary of Ag (fcc), in which the guest changes", "S at the grain boundaries of Ag (fcc), in which the boundary changes", "S at the Σ5 (310)[001] symmetric tilt boundary of fcc metals, in which the host changes"], "method": "Plane-wave PAW r²SCAN, at a cutoff of 420 eV, with no spin–orbit coupling, zero-point energy or entropy. The periodic cell has 160 sites and one guest for every 1.07 nm² of the boundary, 10.5 Å from its images. Its size is fixed, and its second boundary, whose atoms are held, is 13.4 Å away. The learned potential PET-MAD proposed forms at the boundary from 54 starts. r²SCAN relaxed 8 of those forms, mostly the likeliest to be lowest. The perfect crystal, in a cell of 108 sites, was searched likewise. The starts had the guest both on sites and in holes, and an atom that it replaces goes to the perfect crystal. A guest beside a vacancy wasn't tried, and a large one may lie lower there. Relaxations ran to 0.015 eV/Å, looser than the program's default, on 4 k-points with a Gaussian smearing of 0.25 eV. Each energy is a single point on 19 k-points, at a smearing of 0.15 eV, with a search for lower electronic states, extrapolated to no smearing. In those the program solves a few k-points and interpolates to the rest, which isn't its default, and the search's trials take a coarser mesh. The other cells' meshes are about as dense. The other methods are such single points on r²SCAN's lowest structures, scaled to their own volume of Ag: PBEsol (330 eV, lengths × 0.9869) and RPBE (330 eV, lengths × 1.0255). Neighbours are an element's atoms up to 1.25 times as far as its nearest. A segregation energy is a form's energy less that of the guest's lowest form in the perfect crystal, so a negative one means that the boundary binds it. Whether the guest would dissolve or precipitate isn't tested.", "known_errors": "In our tests on 14 cases in metals, twice the area moved the lowest segregation energy by 0.04 eV on average (6% of the mean size, and at most 0.20 eV), and the change in the work of separation by 0.05 eV on average (5% of the mean size, and at most 0.39 eV). Harder searches on other potentials found a form over 0.05 eV lower, in the bulk or at the boundary, in none of 40 random cases, and on the faces in 1 of 40.", "lab_check": "This sort missed its lab check, of segregation energies in metals. Differences between guests' enthalpies in one metal were off by 0.43 eV, or 139% of their measured size. The median of three of our higher-energy boundaries stood for a polycrystal. Ours is the lowest site's energy at 0 K, while a measurement is made hot, and averages over many sites.", "clean_boundary": {"method": "r²SCAN", "crystal": "fcc", "sigma": 5, "disorientation_deg": 36.87, "energy_J_m2": 0.552, "excess_volume_A": 0.39, "work_of_separation_J_m2": 1.64, "roomiest_hole_radius_A": 2.33, "roomiest_hole_radius_in_the_bulk_A": 2.05, "repeat_in_coincidence_cells": 1, "found_by": "A search of 2,665 trials on interatomic potentials, ranked by the learned PET-MAD, varied the grains' slide, the boundary's number of atoms and its repeat, at the crystal's composition. r²SCAN relaxed the lowest candidates, and this is the lowest of those that ended soundly, or the simplest that ties with it."}, "in_the_perfect_crystal": [{"form": "in place of Ag", "r²SCAN": {"site_without_the_guest": {"neighbours": "12 Ag at a mean 2.90 Å", "Voronoi_volume_A3": 17.3}, "guest_to_neighbours_A": {"Ag": [2.91, 2.91, 2.91, 2.91, 2.91, 2.92, 2.92, 2.92, 2.92, 2.92, 2.92, 2.93]}, "guest_Voronoi_volume_A3": 17.5, "largest_move_of_the_host_A": 0.02, "guest_Bader_charge_e": -0.69}}, {"form": "interstitial", "r²SCAN": {"nearest_site_of_the_clean_cell_A": 2.03, "guest_to_neighbours_A": {"Ag": [2.42, 2.42, 2.42, 2.43, 2.43, 2.43]}, "guest_Voronoi_volume_A3": 14.0, "largest_move_of_the_host_A": 0.39, "guest_Bader_charge_e": -0.67, "above_the_lowest_eV": 1.46}}], "at_the_boundary": [{"form": "in place of Ag, 1.3 Å from the plane", "such_places_per_nm2": 7.51, "r²SCAN": {"site_without_the_guest": {"neighbours": "10 Ag at a mean 2.86 Å", "Voronoi_volume_A3": 18.1}, "guest_to_neighbours_A": {"Ag": [2.54, 2.62, 2.7, 2.7, 2.83, 2.99, 3.0, 3.16]}, "guest_Voronoi_volume_A3": 18.4, "largest_move_of_the_host_A": 0.23, "guest_Bader_charge_e": -0.71, "segregation_energy_eV": -0.56}}, {"form": "in place of Ag, on the plane", "such_places_per_nm2": 3.75, "r²SCAN": {"site_without_the_guest": {"neighbours": "10 Ag at a mean 2.85 Å", "Voronoi_volume_A3": 17.5}, "guest_to_neighbours_A": {"Ag": [2.74, 2.74, 2.75, 2.75, 2.79, 2.79, 2.79, 2.8, 3.2, 3.21]}, "guest_Voronoi_volume_A3": 17.5, "largest_move_of_the_host_A": 0.13, "guest_Bader_charge_e": -0.72, "segregation_energy_eV": -0.41}}, {"form": "interstitial, on the plane", "such_places_per_nm2": 3.75, "r²SCAN": {"nearest_site_of_the_clean_cell_A": 2.11, "guest_to_neighbours_A": {"Ag": [2.54, 2.61, 2.61, 2.62, 2.62, 2.63, 2.63, 3.17]}, "guest_Voronoi_volume_A3": 15.3, "largest_move_of_the_host_A": 0.43, "guest_Bader_charge_e": -0.69, "segregation_energy_eV": -0.41}}, {"form": "near a site of Ag, whose atom it has pushed into a hole, 1.6 Å from the plane", "such_places_per_nm2": 7.51, "r²SCAN": {"site_without_the_guest": {"neighbours": "11 Ag at a mean 2.92 Å", "Voronoi_volume_A3": 18.6}, "guest_off_that_site_A": 1.25, "guest_to_neighbours_A": {"Ag": [2.55, 2.55, 2.59, 2.61, 2.72, 2.73, 2.86, 3.05]}, "guest_Voronoi_volume_A3": 16.9, "largest_move_of_the_host_but_for_the_pushed_atom_A": 0.45, "guest_Bader_charge_e": -0.69, "segregation_energy_eV": -0.3}}, {"form": "in place of Ag, 2.4 Å from the plane", "such_places_per_nm2": 7.51, "r²SCAN": {"site_without_the_guest": {"neighbours": "12 Ag at a mean 2.95 Å", "Voronoi_volume_A3": 17.9}, "guest_to_neighbours_A": {"Ag": [2.65, 2.7, 2.88, 2.88, 2.9, 2.9, 2.91, 2.92, 2.97, 2.99]}, "guest_Voronoi_volume_A3": 18.2, "largest_move_of_the_host_A": 0.31, "guest_Bader_charge_e": -0.69, "segregation_energy_eV": -0.15}}, {"form": "near a site of Ag, whose atom it has pushed into a hole, 0.8 Å from the plane", "such_places_per_nm2": 3.75, "r²SCAN": {"site_without_the_guest": {"neighbours": "14 Ag at a mean 3.16 Å", "Voronoi_volume_A3": 21.5}, "guest_off_that_site_A": 0.97, "guest_to_neighbours_A": {"Ag": [2.54, 2.62, 2.65, 2.66, 2.74, 2.74, 2.92]}, "guest_Voronoi_volume_A3": 18.5, "largest_move_of_the_host_but_for_the_pushed_atom_A": 0.35, "guest_Bader_charge_e": -0.68, "segregation_energy_eV": -0.14}}, {"form": "in place of Ag, 0.2 Å from the plane (the roomiest site)", "such_places_per_nm2": 3.75, "r²SCAN": {"site_without_the_guest": {"neighbours": "14 Ag at a mean 3.16 Å", "Voronoi_volume_A3": 21.5}, "guest_off_that_site_A": 0.65, "guest_to_neighbours_A": {"Ag": [2.57, 2.66, 2.68, 2.84, 3.12]}, "guest_Voronoi_volume_A3": 21.6, "largest_move_of_the_host_A": 0.16, "guest_Bader_charge_e": -0.67, "segregation_energy_eV": -0.1}}, {"form": "in place of Ag, 3.8 Å from the plane (the tightest site)", "such_places_per_nm2": 7.51, "r²SCAN": {"site_without_the_guest": {"neighbours": "12 Ag at a mean 2.90 Å", "Voronoi_volume_A3": 17.3}, "guest_to_neighbours_A": {"Ag": [2.75, 2.76, 2.76, 2.84, 2.84, 2.91, 2.91, 2.98, 3.05, 3.08, 3.12, 3.13]}, "guest_Voronoi_volume_A3": 17.6, "largest_move_of_the_host_A": 0.11, "guest_Bader_charge_e": -0.67, "segregation_energy_eV": 0.11}}], "lowest_form": {"segregation_energy_eV": {"r²SCAN": -0.56, "PBEsol": -0.59, "RPBE": -0.51}, "agreement": "The methods agree on the sign. In r²SCAN, PBEsol and RPBE the boundary binds the guest. They span 0.08 eV, or 14% of the largest."}, "cohesion": {"method": "The cell is parted at the weakest cut that was found for the clean boundary (others may be as weak) by 13 Å of vacuum, with a dipole correction, and relaxed. The change in the work of separation is the guest's energy on the faces less that in its lowest form at the boundary (Rice and Wang's measure), so a positive one strengthens it and a negative one embrittles it. This is ideal brittle parting, with no plasticity, and it matters only as far as the guest gathers there. r²SCAN relaxed 3 of the potential's forms on the faces.", "lab_check": "This sort passed its lab check, of the sign of a guest's effect on cohesion in metals. Most of those measurements are loose, and the size of the change is unchecked.", "with_the_guest_in_its_lowest_form_on_or_just_under_either_face": {"form": "added, 0.9 Å beyond the outermost plane of a face", "r²SCAN": {"guest_to_neighbours_A": {"Ag": [2.5, 2.53, 2.53, 2.56]}, "largest_move_of_the_host_A": 0.13, "guest_Bader_charge_e": -0.68, "change_in_work_function_eV": 0.35, "segregation_energy_eV": -1.44}, "change_in_work_of_separation_eV_per_guest": {"r²SCAN": -0.88, "PBEsol": -0.92, "RPBE": -0.8}, "at_this_coverage": {"r²SCAN": {"J_m2": -0.13, "percent_of_the_clean_work": -8.1}}, "agreement": "The methods agree on the sign. In r²SCAN, PBEsol and RPBE it lowers the work of separation of the boundary. They span 0.12 eV, or 13% of the largest."}, "with_the_guest_left_where_that_cut_finds_it": {"form": "0.9 Å beyond the outermost plane of a face, with one Ag site left empty on the other face", "r²SCAN": {"site_without_the_guest": {"neighbours": "6 Ag at a mean 2.83 Å"}, "guest_to_neighbours_A": {"Ag": [2.5, 2.53, 2.53, 2.56]}, "largest_move_of_the_host_A": 0.13, "guest_Bader_charge_e": -0.68, "change_in_work_function_eV": 0.36, "segregation_energy_eV": -1.41}, "change_in_work_of_separation_eV_per_guest": {"r²SCAN": -0.85, "PBEsol": -0.88, "RPBE": -0.78}, "at_this_coverage": {"r²SCAN": {"J_m2": -0.13, "percent_of_the_clean_work": -7.8}}, "agreement": "The methods agree on the sign. In r²SCAN, PBEsol and RPBE it lowers the work of this parting, which isn't the easiest. They span 0.10 eV, or 11% of the largest."}}, "structure": {"about": "The lowest form at the boundary, relaxed in r²SCAN, in Å, from the guest outwards. The boundary is normal to z.", "cell": [[8.21, 6.491, 0.0], [-8.21, 6.491, 0.0], [0.0, 0.0, 26.749]], "atoms": "S 0.00 0.00 0.00; Ag 0.01 0.21 2.53; Ag 0.02 -2.41 -1.03; Ag -2.04 -0.47 -1.71; Ag 2.05 -0.46 -1.70; Ag 0.01 1.54 -2.37; Ag -2.01 2.18 -0.38; Ag 2.03 2.18 -0.37; Ag -2.14 -1.71 1.57; Ag 2.17 -1.72 1.57; Ag 0.00 2.94 1.43; Ag 0.01 -1.10 -3.68; Ag 0.01 -3.76 1.41; Ag -4.10 0.18 0.08; Ag 4.12 0.18 0.09; Ag 0.01 4.14 -1.06; Ag -2.03 2.17 3.20; Ag 2.04 2.18 3.19; Ag 0.01 -2.36 3.80; Ag -2.05 -3.04 -3.01; Ag 2.07 -3.04 -3.01; Ag -2.05 -4.31 -0.40; Ag 2.07 -4.32 -0.40; Ag -2.03 0.86 -4.31; Ag -4.10 -2.38 -1.01; Ag 2.05 0.86 -4.31; Ag 4.12 -2.38 -1.01; Ag -2.01 -0.47 4.47; Ag 2.03 -0.46 4.47; Ag -4.10 0.18 2.73; Ag 4.12 0.19 2.74; Ag -4.08 1.54 -2.37; Ag 4.09 1.54 -2.37; Ag -2.04 3.46 -3.00; Ag 2.06 3.46 -3.00; Ag -4.06 2.73 1.40; Ag 4.09 2.74 1.40; Ag 0.01 1.50 5.12; Ag 0.01 -4.95 -2.38; Ag -4.08 -1.09 -3.63; Ag 4.09 -1.09 -3.63; Ag 0.01 4.11 3.90; Ag 0.01 2.81 -4.96; Ag -2.04 -4.32 3.21; Ag 2.06 -4.33 3.20; Ag -4.10 -2.38 3.83; Ag 4.12 -2.38 3.82; Ag 0.01 -3.69 -4.97; Ag -2.05 -1.74 -5.61; Ag 2.07 -1.74 -5.61; Ag 0.01 0.22 -6.26; Ag 0.00 -6.31 0.08; Ag -6.14 -0.45 -1.73; Ag 6.16 -0.45 -1.73; Ag -6.12 -1.58 1.36; Ag 6.12 -1.57 1.40; Ag 0.01 5.42 -3.66; Ag 0.01 -1.10 6.45; Ag -4.09 1.54 5.18; Ag 4.11 1.54 5.19; Ag -2.04 -3.03 5.81; Ag 2.06 -3.03 5.81; Ag 0.01 -6.34 2.73; Ag -4.09 2.81 -4.97; Ag 4.11 2.81 -4.96; Ag -2.05 3.45 5.81; Ag 2.07 3.45 5.81; Ag 0.01 -4.95 5.18; Ag -2.03 0.85 7.10; Ag 2.06 0.85 7.10; Ag -4.09 0.21 -6.25; Ag 4.11 0.21 -6.25; Ag -2.04 2.16 -6.92; Ag 2.07 2.16 -6.92; Ag -6.14 0.87 -4.32; Ag 6.16 0.87 -4.32; Ag -2.05 4.76 -5.59; Ag 2.07 4.76 -5.59; Ag -6.15 -0.46 4.53; Ag 6.17 -0.46 4.54; Ag -4.08 -1.09 6.44; Ag 4.10 -1.09 6.44; Ag 0.01 -2.38 -7.56; Ag 0.01 2.80 7.74; Ag -2.04 -4.33 -6.92; Ag 2.06 -4.33 -6.92; Ag 0.01 5.41 6.47; Ag -2.04 -0.46 -8.19; Ag 2.07 -0.46 -8.19; Ag 0.01 4.11 -7.55; Ag 0.01 -3.68 7.77; Ag -2.04 -1.74 8.40; Ag 2.07 -1.74 8.40; Ag 0.01 -6.28 -6.25; Ag -4.10 -2.38 -7.56; Ag 4.12 -2.38 -7.56; Ag 0.01 1.55 -8.86; Ag 0.01 0.21 9.05; Ag -4.09 2.81 7.77; Ag 4.11 2.81 7.77; Ag -6.14 0.87 7.12; Ag 6.16 0.87 7.12; Ag -2.04 4.75 8.40; Ag -4.09 1.54 -8.85; Ag 2.07 4.75 8.41; Ag 4.12 1.54 -8.85; Ag -4.09 0.21 9.05; Ag 4.11 0.21 9.05; Ag 0.01 -4.95 -8.85; Ag -2.04 2.16 9.72; Ag 2.06 2.16 9.72; Ag -2.04 -3.04 -9.55; Ag 0.01 -1.10 -10.17; Ag 2.07 -3.04 -9.55; Ag -6.15 -0.46 -8.19; Ag 6.17 -0.46 -8.19; Ag -2.04 3.45 -9.55; Ag 2.06 3.45 -9.54; Ag 0.01 -2.38 10.37; Ag -2.04 -4.33 9.73; Ag 2.07 -4.33 9.73; Ag -2.04 0.89 -10.65; Ag 2.07 0.89 -10.65; Ag -4.09 -1.10 -10.17; Ag 0.01 -6.27 9.06; Ag 4.12 -1.10 -10.17; Ag 0.01 4.11 10.35; Ag -2.04 -0.46 10.99; Ag 2.06 -0.46 10.99; Ag -4.09 -2.38 10.36; Ag 4.12 -2.38 10.36; Ag 0.01 5.39 -10.17; Ag 0.01 1.54 11.65; Ag -2.04 -1.70 -11.97; Ag 2.07 -1.70 -11.97; Ag 0.01 2.68 -11.97; Ag -6.14 0.89 -10.65; Ag 6.17 0.89 -10.65; Ag -4.09 1.54 11.65; Ag 4.12 1.54 11.65; Ag 0.01 -3.81 -11.97; Ag -6.14 -0.46 10.99; Ag 6.17 -0.46 10.99; Ag 0.01 -4.95 11.66; Ag -2.04 -3.04 12.35; Ag 2.07 -3.04 12.35; Ag -4.09 2.68 -11.97; Ag 4.12 2.68 -11.97; Ag -2.03 3.45 12.34; Ag 2.06 3.45 12.35; Ag 0.01 -1.10 12.97; Ag -2.04 4.79 -11.97; Ag 2.07 4.79 -11.97; Ag -2.04 0.89 -13.30; Ag 2.07 0.89 -13.30; Ag -4.09 -1.10 12.97; Ag 4.12 -1.10 12.97; Ag 0.01 5.39 12.97; Ag -6.14 0.89 -13.30; Ag 6.17 0.89 -13.30"}, "run_times": ["relaxations with the learned potential PET-MAD, which propose the guest's sites, 3 runs (108 to 160 atoms): 76 to 412 s each on 16 vCPUs (AMD EPYC, Intel Xeon).", "r²SCAN relaxation, 3 runs (108 to 109 atoms): 100 to 123 s each on 8 vCPUs (AMD EPYC).", "r²SCAN single point, with a search for lower electronic states, in the DFT code, 11 runs (108 to 161 atoms): 31 to 51 s each on one H200.", "PBEsol stresses of the perfect crystal, for its lattice, in the DFT code (1 atoms): 7 s on 16 vCPUs (AMD EPYC).", "PBEsol single point, with a search for lower electronic states, in the DFT code, 4 runs (108 to 160 atoms): 17 to 30 s each on one H200.", "RPBE stresses of the perfect crystal, for its lattice, in the DFT code (1 atoms): 5 s on 16 vCPUs (AMD EPYC).", "RPBE single point, with a search for lower electronic states, in the DFT code, 4 runs (108 to 160 atoms): 14 to 28 s each on one H200.", "r²SCAN relaxation, 13 runs (160 to 161 atoms): 118 to 250 s each on 16 vCPUs (AMD EPYC).", "r²SCAN relaxation (160 atoms): 16 s on one H200.", "r²SCAN single point, with a search for lower electronic states, in the DFT code, 2 runs (161 atoms): 41 to 47 s each on one H100.", "r²SCAN relaxation (160 atoms): 15 s on one H100.", "r²SCAN single point, with a search for lower electronic states, in the DFT code, 2 runs (160 to 161 atoms): 531 to 555 s each on 32 vCPUs (AMD EPYC).", "PBEsol single point, with a search for lower electronic states, in the DFT code, 3 runs (160 to 161 atoms): 444 to 498 s each on 16 vCPUs (AMD EPYC).", "RPBE single point, with a search for lower electronic states, in the DFT code, 3 runs (160 to 161 atoms): 461 to 554 s each on 16 vCPUs (AMD EPYC)."]}